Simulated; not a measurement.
{"step": "CH2CHCHC* → CHCHCHC* + H*", "face": "NbSi₂(10-12)", "method": "r²SCAN+rVV10 single points in two plane-wave PAW programs, our DFT code and VASP 6.6.1 (at 600 eV, mostly on its GW or hard potentials, with real-space projectors and from a rough start in RPBE), on a saddle and the minima on its two sides, as rev-vdW-DF2 made them from a learned potential's path. They share the slab of 87 atoms, the k-mesh and the smearing. Both values are without spin, so that they can be compared. rev-vdW-DF2 found no moment at the saddle, though r²SCAN may have a lower, magnetic state. The minima needn't be the lowest states of the reactants and products, and a star marks what is adsorbed. This tests the programs, and says nothing of the functional's own error.", "bonded": {"before": "C to 1 Nb and 2 Si; C to 1 Nb and 1 Si; H to 1 Nb", "top": "C to 1 Nb and 2 Si; C to 1 Nb and 1 Si; H to 1 Nb", "after": "C to 1 Nb and 2 Si; C to 1 Nb (×2); C to 1 Nb and 1 Si; H to 1 Nb and 1 Si"}, "top_above_the_minimum_before_it_eV": {"our DFT code": 0.699, "VASP": 0.698, "difference": "0.001 eV, 0.1% of their mean size"}, "top_above_the_minimum_after_it_eV": {"our DFT code": 0.969, "VASP": 0.972, "difference": "0.003 eV, 0.3% of their mean size"}, "run_times": ["r²SCAN+rVV10 single point on a slab in our DFT code, with a search for lower electronic states, 3 runs (95 atoms): 126 to 226 s each on 16 vCPUs (AMD EPYC)."]}